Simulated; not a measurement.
{"material": "I4/mmm MoSi₂(001) on Pmc2₁ InGaN₂(010) [wurtzite (10-10)]", "family": "metals on semiconductors and insulators", "design": {"substrate": "InGaN2", "film": "MoSi2", "fit": 1}, "method": "One abrupt interface between two stoichiometric slabs in vacuum, at 0 K, with the film strained to the substrate. Indices are on the axes of each space group's standard setting. Each crystal was relaxed beforehand in r²SCAN+rVV10 in VASP. The learned potential PET-MAD ranked its faces and endings, and with D3 chose the arrangement, and but for magnetic metals and some other magnets set the film's thinning and inner displacements and each slab's far face, which DFT holds as they are. r²SCAN+rVV10 in our DFT code (PAW, 480 eV, dipole correction) relaxed up to 6 Å on each side of the interface, and the same atoms of each slab alone, for up to three pairs of endings. The values are those of the pair with the highest work of separation less the cost of its two cuts, which is the potential's less what the bare slabs gain in DFT. Band edges are those of the unstrained bulk crystals in HSE06, plus any spin–orbit shift from r²SCAN in VASP, lined up by the atoms' potentials in each slab's middle, and followed to the interface along any field there.", "check_against_measurements": {"summary": "The barriers were compared with published measurements on 249 pairs, whatever face was measured and with a pair's two barriers related by its measured gap, and were 0.45 eV off for electrons and 0.53 for holes (root mean square), with the largest misses on wide gaps. Their differences between two substrates under one metal beat predicting none, though for electrons only narrowly without the gaps of over 5 eV, but those between two metals on one substrate didn't: they were 0.44 eV off against 0.38, though 70% of those measured at 0.2 eV or more had the right sign. The works were compared with those of 62 pairs, mostly from liquid drops on ceramics or glass and then raised by 28% (the median by which the solid metals' calculated surface energies exceed their liquids' measured surface tensions), and were 0.76 J/m² too high on average, most of all on nitrides, SiC and diamond, and their differences were worse than predicting none (1.04 against 0.54 J/m²). The dipole is unchecked. Where two metals' barriers were calculated to differ by 0.65 eV or more, the measured difference was typically a third of that, so a ranking of metals is the calculation's, and may not hold in real contacts. The 25 electron barriers that were calculated at 0.6 eV or less, with 1.5 eV or more for holes, were 0.5 eV too low on average. About a fifth of the library was added after this comparison: most of its magnets, ordered alloys and semimetals, every crystal of over 24 atoms, and those with Pr, Nd or a noble gas. Eleven electron barriers with those metals, seven of them Cr's, were then 0.77 eV off, or 0.43 without Cr on BN, which was 2.2 eV too low. Three more were stopped unfinished.", "properties": {"electron barrier": {"bar": "missed, with an error in a change of substrate of 0.63 eV, against a bar of 0.40 and 1.31 for predicting no change", "least_change_taken_as_resolved": "0.65 eV"}, "hole barrier": {"bar": "missed, with an error in a change of substrate of 0.80 eV, against a bar of 0.40 and 1.71 for predicting no change", "least_change_taken_as_resolved": "0.8 eV"}}, "failed": {"a barrier's change between two metals on one substrate": "an error of 0.44 eV, against a bar of 0.40 and 0.38 for predicting no change", "work of separation": "an error in a change of 1.04 J/m², against a bar of 0.45 and 0.54 for predicting no change"}}, "known_limit": "Against measurements of liquid metals on crystals with a gap, this method's works of separation did worse than predicting no change. They are those of ideal, clean faces, and can be many times the measured ones, above all on diamond, SiC and nitrides.", "warnings": ["Under this face, InGaN₂'s ordered cell has planes with unlike shares of In and Ga, where a random alloy's are alike. So its bare levels and the values belong to this ordering and ending, and needn't be the alloy's.", "InGaN₂ is a small ordered cell, which stands for a crystal whose mixed atoms are usually disordered. Its gap and band edges may differ from a random one's by a few tenths of an eV.", "Nothing tests how far the two crystals would react in time, or whether this interface could be grown. Other faces, endings or oxygen contents can give very different values."], "caution": "Some of these results are doubtful; see the notes after them.", "substrate": {"formula": "InGaN2", "space_group": "Pmc2_1", "lattice_lengths_A": [3.341, 5.848, 5.45], "face": "(010)", "cells_in_the_ending": 1, "outer_planes_before_relaxing": "InN, GaN at 1.0 Å, GaN at 2.8 Å", "on_the_relaxed_bare_face": "each element's outermost atom lies at a depth of 0.0 Å for N, 0.2 Å for In and 0.8 Å for Ga", "hse06_gap_eV": 1.59, "r2scan_rvv10_gap_without_spin_orbit_coupling_eV": 0.82, "spin_orbit_coupling_included": true, "bare_ionisation_energy_eV": 5.82, "bare_electron_affinity_eV": 4.23}, "film": {"formula": "MoSi2", "space_group": "I4/mmm", "lattice_lengths_A": [3.198, 3.198, 7.817], "face": "(001)", "cells_in_the_ending": 1, "outer_planes_before_relaxing": "Si, Mo at 1.3 Å, Si at 2.6 Å", "on_the_relaxed_bare_face": "each element's outermost atom lies at a depth of 0.0 Å for Si and 1.1 Å for Mo", "note": "The lattice lengths are the unstrained crystal's, and the bare levels the strained film's.", "bare_work_function_eV": 4.64}, "fit": "5 cells of MoSi₂(001) on 3 of InGaN₂(010), with [100] along [100], in 54.6 Å² and 141 atoms; the film is strained by +4.5% and +2.2% in the plane and −0.5% along its normal", "values": {"electron_barrier_eV": -0.29, "hole_barrier_eV": 1.88, "work_of_separation_J_per_m2": 2.67, "shortest_distance_across_A": 1.73, "interface_dipole_eV": 0.7}, "standard_errors": {"electron_barrier_eV": 0.29, "hole_barrier_eV": 0.29, "interface_dipole_eV": 0.29}, "definitions": {"electron_barrier_eV": "The substrate's conduction edge less the Fermi level.", "hole_barrier_eV": "The Fermi level less the substrate's valence edge.", "work_of_separation_J_per_m2": "The energy to part the interface into two relaxed slabs, with the film still strained.", "shortest_distance_across_A": "The shortest distance between an atom of the substrate and one of the film.", "interface_dipole_eV": "How far joining raises the film's levels against the substrate's, from where a common vacuum level puts them.", "standard_errors": "Rough allowances for tied endings, a field in a slab, charge in r²SCAN's bands or a semimetal's gap on the k-mesh. They aren't statistical, and leave out the method's own error."}, "search": ["the learned potential PET-MAD, with D3's dispersion, relaxed 32 placings of 2 pairs of endings, and has a work of separation of 2.73 J/m² for this one", "InGaN₂ ends, before relaxing and in one cell of its face, in InN, GaN at 1.0 Å, GaN at 2.8 Å", "MoSi₂ ends, before relaxing and in one cell of its face, in Si, Mo at 1.3 Å, Si at 2.6 Å", "InGaN₂'s indices are on its ordered cell's axes, and its (010) is the (10-10) face of its parent wurtzite"], "other_endings": ["in the same DFT with InGaN₂ ending in GaN, InN at 1.0 Å, which ranks 0.24 J/m² behind: electron barrier −0.40 eV, hole barrier 1.99 eV, dipole +0.07 eV and work of separation 2.48 J/m², with a bare ionisation energy of 6.56 eV for InGaN₂ and Si–N nearest across (its joined cell's furthest atom, of Si, moved 0.99 Å; less sure, for charge in r²SCAN's own bands and a negative barrier)"], "bonding": "shortest distance across 1.73 Å (Si–N, the film's atom first); contacts within 1.17 times their covalent radii and 0.7 Å of both atoms' shortest: Si–N 5.5 per nm² at 1.73–1.84 Å, Si–In 3.7 per nm² at 2.43–2.49 Å, Mo–In 3.7 per nm² at 3.36 Å", "structure": {"cell_A": [[3.341, 0.0, 0.0], [0.0, 16.349, 0.0], [0.0, 0.0, 48.0]], "symbols": "In N Ga N N Ga N In In N Ga N N Ga N In In N Ga N N Ga N In In N Ga N N Ga N In In N Ga N N Ga N In In N Ga N N Ga N In In N Ga N N Ga N In In N Ga N N Ga N In In N Ga N N Ga N In In N Ga N N Ga N In In N Ga N N Ga N In In N Ga N N Ga N In Si Mo Si Si Mo Si Si Mo Si Si Mo Si Si Mo Si Si Mo Si Si Mo Si Si Mo Si Si Mo Si Si Mo Si Si Mo Si Si Mo Si Si Mo Si Si Mo Si Si Mo Si", "substrate_atoms": 96, "positions_from_the_learned_potential_A": [[3.34, 5.25, 7.5], [0.0, 3.22, 7.28], [1.67, 2.71, 8.11], [1.67, 0.78, 8.32], [1.67, 3.5, 9.97], [1.67, 5.43, 10.14], [0.0, 0.57, 10.99], [0.0, 2.74, 11.04], [0.0, 5.45, 13.07], [0.0, 3.28, 13.14], [1.67, 2.72, 14.05], [1.67, 0.77, 14.15], [1.67, 3.5, 15.83], [1.67, 5.44, 15.92], [0.0, 0.55, 16.83], [0.0, 2.72, 16.9], [0.0, 5.45, 18.92], [0.0, 3.28, 18.99], [1.67, 2.72, 19.9], [1.67, 0.77, 20.0], [1.67, 3.5, 21.67], [1.67, 5.44, 21.77], [0.0, 0.55, 22.68], [0.0, 2.72, 22.75], [0.0, 5.43, 24.75], [0.0, 3.27, 24.86], [1.67, 2.71, 25.77], [1.67, 0.78, 25.85], [1.68, 3.46, 27.56], [1.67, 5.38, 27.57], [0.0, 0.67, 28.57], [0.01, 2.98, 28.84], [3.34, 10.7, 7.5], [0.0, 8.67, 7.28], [1.67, 8.16, 8.11], [1.67, 6.23, 8.32], [1.67, 8.95, 9.97], [1.67, 10.88, 10.14], [0.0, 6.02, 10.99], [0.0, 8.19, 11.04], [0.0, 10.9, 13.07], [0.0, 8.73, 13.14], [1.67, 8.17, 14.05], [1.67, 6.22, 14.15], [1.67, 8.95, 15.83], [1.67, 10.89, 15.92], [0.0, 6.0, 16.83], [0.0, 8.17, 16.9], [0.0, 10.9, 18.92], [0.0, 8.73, 18.99], [1.67, 8.17, 19.9], [1.67, 6.22, 20.0], [1.67, 8.95, 21.67], [1.67, 10.89, 21.77], [0.0, 6.0, 22.68], [0.0, 8.17, 22.75], [3.34, 10.93, 24.79], [0.0, 8.75, 24.8], [1.67, 8.18, 25.64], [1.67, 6.23, 25.84], [1.67, 8.98, 27.39], [1.67, 10.9, 27.71], [0.0, 5.86, 28.55], [3.34, 8.15, 28.38], [3.34, 16.15, 7.5], [0.0, 14.12, 7.28], [1.67, 13.61, 8.11], [1.67, 11.68, 8.32], [1.67, 14.4, 9.97], [1.67, 16.33, 10.14], [0.0, 11.47, 10.99], [0.0, 13.64, 11.04], [0.0, 16.35, 13.07], [0.0, 14.18, 13.14], [1.67, 13.62, 14.05], [1.67, 11.67, 14.15], [1.67, 14.4, 15.83], [1.67, 16.34, 15.92], [0.0, 11.45, 16.83], [0.0, 13.62, 16.9], [0.0, 16.35, 18.92], [0.0, 14.18, 18.99], [1.67, 13.62, 19.9], [1.67, 11.67, 20.0], [1.67, 14.4, 21.67], [1.67, 16.34, 21.77], [0.0, 11.45, 22.68], [0.0, 13.62, 22.75], [0.0, 0.01, 24.76], [0.0, 14.18, 24.81], [1.67, 13.64, 25.69], [1.67, 11.7, 25.92], [1.67, 14.48, 27.42], [1.67, 0.09, 27.64], [0.0, 11.44, 28.71], [0.0, 13.69, 28.47], [0.0, 11.33, 40.72], [1.67, 12.97, 39.54], [3.34, 11.34, 38.27], [1.67, 9.7, 36.99], [3.34, 11.34, 35.72], [1.67, 12.95, 34.46], [3.34, 11.33, 33.17], [1.67, 12.91, 31.94], [3.34, 11.29, 30.54], [0.0, 8.06, 40.72], [1.67, 9.7, 39.54], [3.34, 8.07, 38.27], [1.67, 6.43, 36.99], [3.34, 8.07, 35.72], [1.67, 9.72, 34.46], [3.34, 8.1, 33.23], [1.67, 9.75, 31.94], [3.34, 8.17, 30.82], [0.0, 4.79, 40.72], [1.67, 6.43, 39.54], [3.34, 4.8, 38.27], [1.67, 3.16, 36.99], [3.34, 4.8, 35.72], [1.67, 6.38, 34.44], [3.34, 4.73, 32.98], [1.67, 6.5, 31.92], [3.34, 5.49, 30.31], [0.0, 1.52, 40.72], [1.67, 3.16, 39.54], [3.34, 1.53, 38.27], [1.67, 16.24, 36.99], [3.34, 1.53, 35.72], [1.67, 3.16, 34.35], [3.34, 1.6, 32.97], [1.67, 3.18, 31.75], [3.34, 0.7, 30.32], [0.0, 14.6, 40.72], [1.67, 16.24, 39.54], [3.34, 14.61, 38.27], [1.67, 12.97, 36.99], [3.34, 14.61, 35.72], [1.67, 16.29, 34.44], [3.34, 14.55, 33.22], [1.67, 16.15, 31.92], [3.34, 14.53, 30.8]], "relaxed_positions_A": [[3.34, 5.25, 7.5], [0.0, 3.22, 7.28], [1.67, 2.71, 8.11], [1.67, 0.78, 8.32], [1.67, 3.5, 9.97], [1.67, 5.43, 10.14], [0.0, 0.57, 10.99], [0.0, 2.74, 11.04], [0.0, 5.45, 13.07], [0.0, 3.28, 13.14], [1.67, 2.72, 14.05], [1.67, 0.77, 14.15], [1.67, 3.5, 15.83], [1.67, 5.44, 15.92], [0.0, 0.55, 16.83], [0.0, 2.72, 16.9], [0.0, 5.45, 18.92], [0.0, 3.28, 18.99], [1.67, 2.72, 19.9], [1.67, 0.77, 20.0], [1.67, 3.5, 21.67], [1.67, 5.44, 21.77], [0.0, 0.55, 22.68], [0.0, 2.72, 22.75], [0.0, 5.44, 24.79], [0.0, 3.28, 24.85], [1.67, 2.72, 25.78], [1.67, 0.79, 25.8], [1.67, 3.44, 27.57], [1.67, 5.36, 27.65], [-0.0, 0.68, 28.47], [0.0, 2.95, 28.88], [3.34, 10.7, 7.5], [0.0, 8.67, 7.28], [1.67, 8.16, 8.11], [1.67, 6.23, 8.32], [1.67, 8.95, 9.97], [1.67, 10.88, 10.14], [0.0, 6.02, 10.99], [0.0, 8.19, 11.04], [0.0, 10.9, 13.07], [0.0, 8.73, 13.14], [1.67, 8.17, 14.05], [1.67, 6.22, 14.15], [1.67, 8.95, 15.83], [1.67, 10.89, 15.92], [0.0, 6.0, 16.83], [0.0, 8.17, 16.9], [0.0, 10.9, 18.92], [0.0, 8.73, 18.99], [1.67, 8.17, 19.9], [1.67, 6.22, 20.0], [1.67, 8.95, 21.67], [1.67, 10.89, 21.77], [0.0, 6.0, 22.68], [0.0, 8.17, 22.75], [3.34, 10.91, 24.81], [-0.0, 8.74, 24.8], [1.67, 8.17, 25.68], [1.67, 6.23, 25.9], [1.67, 8.97, 27.41], [1.67, 10.88, 27.73], [0.0, 5.82, 28.65], [3.34, 8.1, 28.42], [3.34, 16.15, 7.5], [0.0, 14.12, 7.28], [1.67, 13.61, 8.11], [1.67, 11.68, 8.32], [1.67, 14.4, 9.97], [1.67, 16.33, 10.14], [0.0, 11.47, 10.99], [0.0, 13.64, 11.04], [0.0, 16.35, 13.07], [0.0, 14.18, 13.14], [1.67, 13.62, 14.05], [1.67, 11.67, 14.15], [1.67, 14.4, 15.83], [1.67, 16.34, 15.92], [0.0, 11.45, 16.83], [0.0, 13.62, 16.9], [0.0, 16.35, 18.92], [0.0, 14.18, 18.99], [1.67, 13.62, 19.9], [1.67, 11.67, 20.0], [1.67, 14.4, 21.67], [1.67, 16.34, 21.77], [0.0, 11.45, 22.68], [0.0, 13.62, 22.75], [-0.0, -0.0, 24.76], [-0.0, 14.17, 24.81], [1.67, 13.63, 25.69], [1.67, 11.69, 25.94], [1.67, 14.48, 27.4], [1.67, 0.08, 27.57], [-0.0, 11.46, 28.73], [-0.0, 13.71, 28.47], [0.0, 11.48, 40.77], [1.67, 13.11, 39.58], [3.34, 11.48, 38.31], [1.67, 9.84, 37.03], [3.34, 11.48, 35.77], [1.67, 13.11, 34.51], [3.34, 11.45, 33.24], [1.67, 12.97, 31.99], [3.34, 11.31, 30.56], [0.0, 8.21, 40.77], [1.67, 9.84, 39.58], [3.34, 8.21, 38.31], [1.67, 6.57, 37.03], [3.34, 8.21, 35.77], [1.67, 9.85, 34.53], [3.34, 8.22, 33.25], [1.67, 9.89, 31.98], [3.34, 8.37, 30.84], [0.0, 4.94, 40.77], [1.67, 6.57, 39.58], [3.34, 4.94, 38.31], [1.67, 3.3, 37.03], [3.34, 4.94, 35.77], [1.67, 6.53, 34.49], [3.34, 4.91, 33.08], [1.67, 6.68, 31.96], [3.34, 5.39, 30.44], [0.0, 1.67, 40.77], [1.67, 3.3, 39.58], [3.34, 1.67, 38.31], [1.67, 16.38, 37.03], [3.34, 1.67, 35.77], [1.67, 3.29, 34.4], [3.34, 1.78, 32.93], [1.67, 3.46, 31.75], [3.34, 0.41, 30.18], [0.0, 14.75, 40.77], [1.67, 16.38, 39.58], [3.34, 14.75, 38.31], [1.67, 13.11, 37.03], [3.34, 14.75, 35.77], [1.67, 16.44, 34.48], [3.34, 14.69, 33.24], [1.67, 16.27, 31.9], [3.34, 14.49, 30.84]], "largest_force_eV_per_A": 0.053}, "notes_on_the_results": {"warnings": ["The Fermi level has reached r²SCAN's own conduction band, whose carriers hold it back, so the barriers are less sure. The edges are read just behind the relaxed atoms.", "A negative barrier's size isn't reliable, since the edges were corrected after the charge had settled, and the k-mesh misses the band's extremum. It means that there is little or no barrier, and that the other is about the gap.", "The joined cell has rearranged, moving an atom of Si in MoSi₂ by 1.3 Å, and another search could end elsewhere."]}, "run_times": ["structure search with the learned potential PET-MAD and D3 (141 atoms): 363 s on 16 vCPUs (AMD EPYC).", "r²SCAN+rVV10 potentials and edges of a bulk crystal in our DFT code (8 atoms): 4 s on 16 vCPUs (AMD EPYC).", "HSE06 band edges of a bulk crystal in our DFT code (8 atoms): 22 s on 16 vCPUs (AMD EPYC).", "r²SCAN+rVV10 relaxation of a slab in our DFT code, 5 runs (45 to 141 atoms): 74 to 1,916 s each on 16 vCPUs (Intel Xeon).", "r²SCAN+rVV10 single point of a slab in our DFT code, 5 runs (45 to 141 atoms): 15 to 372 s each on 16 vCPUs (AMD EPYC, Intel Xeon)."]}